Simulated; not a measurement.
{"reaction": "HfF4 + AlH(CH3)2 → HfHF3 + Al(CH3)2F", "what": "Exchange of ligands in the gas: F on Hf changes places with H on the Al of AlH(CH3)2.", "about": "One reaction of two uncharged molecules in the gas. The first is a precursor for atomic layer or chemical vapour deposition, a fragment of one or the product of its earlier exchanges, and the other a co-reactant, etchant, by-product or radical that it may meet. Such reactions run where doses overlap, and are only analogues of those on a surface. The reaction was listed by rule, so the same pair may react faster in another way, and its molecules may never have been made. Each is taken as a monomer, though some, such as BH3 and many of Al's, dimerise. Formulas show which atoms are joined, and no multiple bonds.", "method": {"program": "PySCF 2.15.1, in Gaussian basis sets with density fitting. Elements beyond Kr have scalar-relativistic core potentials, and lighter ones no relativity.", "search": "The learned potential OrbMol-v2 searched each molecule's shapes, conformers and spins. It sought the path from random guesses with the bonds half made, and by drawing the free molecules together, and followed each saddle down on both sides. Isomers of one complex are taken to interconvert freely.", "structures": "The lowest few forms of each molecule and the lowest path's saddles were relaxed in ωB97X-D3(BJ), in def2-TZVP with def2-SVP on C and H. So were that path's intermediates, and the reactants' complex and the deepest one where the potential binds them by over 34 kJ/mol, in one whole spin. That functional also gave the harmonic vibrations (by finite differences), the dipoles, the Mayer bond orders and the Hirshfeld charges, whose free atoms are spherical, spin-restricted Hartree–Fock ones.", "energies": "Single points on those structures in def2-TZVPD, with no counterpoise correction. ωB97M-V is the main method, and each molecule has the spin that is lowest in it. Open shells are unrestricted, and so is a singlet saddle, pair's complex or molecule with a partly filled d shell, where ωB97X-D3(BJ) finds that lower. Those states were tested for stability only in that functional, from which the others start. The d⁰ molecules of Cr, Ru and Os were tested too, unless a doubt says otherwise, but are taken as open shells only where all four functionals prefer that by 8 kJ/mol or more, since exact exchange favours it. Other singlet molecules are restricted and untested. r²SCAN has no exact exchange, and usually puts barriers too low. Spin–orbit coupling is left out, but for the levels of free O, OH and halogen atoms, which are from separate first-order PBE0 runs in our DFT code.", "CCSD(T)": "On restricted Hartree–Fock orbitals with a frozen core, in def2-TZVPP, plus MP2's change on going to def2-QZVPP. It isn't extrapolated to a complete basis. Transition metals' outer s and p shells, and the d shells of Ga to Br and In to I, are correlated in these valence bases with no counterpoise correction, which overbinds their saddles and complexes (by up to 26 kJ/mol, or 39%, in a few tests in MP2).", "thermal_terms": "Ideal gases at 1 bar, of rigid rotors with unscaled harmonic vibrations, each in one conformer. The entropy of modes under about 100 cm⁻¹ is damped by Grimme's formula. All the methods share these terms.", "rates": "Transition-state theory from the free reactants over each saddle, with Eckart's tunnelling. That is in series with their meeting, as hard spheres 5 Å across, and with the products' parting, by detailed balance with such a meeting (or for a single product, with its falling apart at kT/h). They're forward rates, in the limit of high pressure, with any complex in a steady state. An error of 10 kJ/mol changes one eightfold at 300 °C. The shared entropies' error can be tenfold too, and isn't in the spread."}, "known_errors": ["Against measurements on small molecules, ωB97M-V missed three of our five marks. Its reaction enthalpies are off by 7 kJ/mol on average (8%) in 27 cases with no transition metal, which passed, and by 20 (24%) in 14 with one, which missed. Its 16 rates of abstraction are off threefold on average, which passed. Its 12 other rates are off twentyfold, and their changes between like cases by 106%, which missed. The worst are its only two of transition metals: Ti(NMe2)4 with NH3 is ten million times too slow, for no known reason, and Fe(CO)4 with H2, which changes spin, 20,000 times too fast. Its 20 activation energies are off by 7 kJ/mol (42%), which missed. In that order CCSD(T), which lacks that Ti case, is off by 6%, 16%, elevenfold, eightfold and 21%. Four more cases have no calculated rate. Nearly all the rates are of silanes and germanes, and none is of Mo, W, Ru, Rh or Ir, nor of an exchange between centres, a silylation, an addition to an oxo or a transfer of O.", "In 47 random cases with a rate, most of them small, a separate search from other random starts gave one over ten times higher in 1 (2%), by 300,000 times, and over ten times lower in 2.", "DFT refines only the potential's lowest saddle for a stage, unless that fails. "], "molecules": {"HfF4": {"spin": "singlet", "reacting_bonds": ["Hf–F 1.90 Å, order 0.98"], "charges_e": ["Hf +1.07"], "dipole_D": 0.01, "symmetry_number": 12}, "AlH(CH3)2": {"spin": "singlet", "reacting_bonds": ["Al–H 1.59 Å, order 0.94"], "charges_e": ["Al +0.55"], "dipole_D": 0.75, "symmetry_number": 2}, "HfHF3": {"spin": "singlet", "reacting_bonds": ["Hf–H 1.85 Å, order 0.97"], "charges_e": ["Hf +0.96"], "dipole_D": 0.04, "symmetry_number": 3}, "Al(CH3)2F": {"spin": "singlet", "reacting_bonds": ["Al–F 1.67 Å, order 1.06"], "charges_e": ["Al +0.65"], "dipole_D": 1.97, "symmetry_number": 2}}, "reaction_enthalpy_at_298_K_kJ_mol": {"ωB97M-V": 16.1, "PW6B95-D3(BJ)": 17.9, "PBE0-D3(BJ)": 20.3, "r²SCAN-D4": 22.3, "CCSD(T)": 17.7, "range": "6.2 kJ/mol, 33% of their mean size", "signs": "agree"}, "of_which_zero_point_kJ_mol": 1.2, "reaction_entropy_at_298_K_J_mol_K": 13.9, "ωB97M-V_reaction_free_energy_at_1_bar_kJ_mol": {"100 °C": 10.9, "200 °C": 9.6, "300 °C": 8.3, "400 °C": 6.9}, "paths": [{"whole_spin": "singlet", "tries": 64, "path": "The lowest found. A lower one may exist.", "stages": [{"no_barrier": "On the potential the free reactants can fall together into an intermediate with both the old and the new bonds with no barrier. ωB97X-D3(BJ) single points at 19 places on that approach, from +1 to -145 kJ/mol over those molecules in their lowest spins, show none over 4 kJ/mol, though one between two of them wouldn't show, and that functional and basis tend to bind more than ωB97M-V does."}, {"no_saddle_in_DFT": "On the potential the free products can fall together into an intermediate with both the old and the new bonds with no barrier. ωB97X-D3(BJ) single points at 26 places on that approach, from +1 to -167 kJ/mol over those molecules in their lowest spins, rise by 6 kJ/mol, so there may be a barrier of up to about that, but a search from their top found no saddle of this reaction."}], "lowest_complexes_found": [{"what": "an intermediate with both the old and the new bonds", "enthalpy_over_the_free_reactants_at_298_K_kJ_mol": {"ωB97M-V": -119.9, "PW6B95-D3(BJ)": -122.4, "PBE0-D3(BJ)": -119.4, "r²SCAN-D4": -124.3, "range": "4.9 kJ/mol, 4% of their mean size", "signs": "agree"}, "entropy_at_298_K_J_mol_K": -161.4, "parting": ["Hf–F 2.12 Å, order 0.45", "Al–H 1.74 Å, order 0.41"], "forming": ["Hf–H 1.99 Å, order 0.54", "Al–F 1.83 Å, order 0.57"], "other_bonds_between_the_two": ["Hf–Al 3.02 Å, order 0.17"], "charge_on_the_first_reactants_atoms_e": -0.05}, {"what": "the products' complex", "enthalpy_over_the_free_reactants_at_298_K_kJ_mol": {"ωB97M-V": -132.0, "PW6B95-D3(BJ)": -127.8, "PBE0-D3(BJ)": -119.7, "r²SCAN-D4": -127.8, "range": "12.3 kJ/mol, 10% of their mean size", "signs": "agree"}, "entropy_at_298_K_J_mol_K": -157.0, "parting": ["Hf–F 2.13 Å, order 0.45", "Al–H 4.04 Å, order 0.00"], "forming": ["Hf–H 1.83 Å, order 1.00", "Al–F 1.83 Å, order 0.56"], "other_bonds_between_the_two": ["F–Al 1.85 Å, order 0.53"], "charge_on_the_first_reactants_atoms_e": -0.03}, {"what": "the reactants' complex", "enthalpy_over_the_free_reactants_at_298_K_kJ_mol": {"ωB97M-V": -90.6, "PW6B95-D3(BJ)": -90.2, "PBE0-D3(BJ)": -86.7, "r²SCAN-D4": -94.3, "range": "7.6 kJ/mol, 8% of their mean size", "signs": "agree"}, "entropy_at_298_K_J_mol_K": -168.5, "parting": ["Hf–F 2.12 Å, order 0.44", "Al–H 1.58 Å, order 0.96"], "forming": ["Hf–H 4.04 Å, order 0.00", "Al–F 1.80 Å, order 0.60"], "other_bonds_between_the_two": ["Hf–C 2.37 Å, order 0.58"], "charge_on_the_first_reactants_atoms_e": -0.08}]}], "rates": {"no_saddle": "The methods enter only by the reaction's free energy, so their agreement says nothing of the rate's error.", "°C": [100, 200, 300, 400], "log10_rate_constant_cm3_per_molecule_and_s": {"ωB97M-V": [-11.1, -10.6, -10.3, -10.0], "PW6B95-D3(BJ)": [-11.3, -10.8, -10.4, -10.2], "PBE0-D3(BJ)": [-11.6, -11.0, -10.6, -10.3], "r²SCAN-D4": [-11.9, -11.2, -10.8, -10.5], "CCSD(T)": [-11.3, -10.7, -10.4, -10.1], "range": [0.8, 0.6, 0.5, 0.5]}, "ωB97M-V_log10_chance_per_collision": [-1.6, -1.1, -0.9, -0.7], "ωB97M-V_limited_at_300_°C_by": "the products' parting, so this is only a ceiling, and the need to line up can make the real rate far lower"}, "doubts": ["Some of these results are doubtful; see the notes after them."], "notes_on_the_results": {"doubts": ["A stage of the singlet path has no saddle in DFT, and its rate takes that stage to be no bottleneck.", "At 100 °C and 1 bar a complex's free energy in ωB97M-V is 73 kJ/mol under both the free reactants' and the products'. So once collisions have cooled it the pair can be held there, and the products may come far more slowly than this rate, which counts only free reactants."]}, "run_times": ["search over shapes, conformers and spins, with the learned potential OrbMol-v2, 4 runs (5 to 10 atoms): 15 to 19 s each on 4 vCPUs (AMD EPYC).", "ωB97X-D3(BJ) relaxations and vibrations, and single points in four functionals, in PySCF (5 atoms): 80 s on 8 vCPUs (AMD EPYC).", "ωB97X-D3(BJ) relaxations and vibrations, and single points in four functionals, in PySCF, 3 runs (5 to 10 atoms): 70 to 127 s each on 4 vCPUs (AMD EPYC).", "search for a reaction's path, with the learned potential OrbMol-v2 (15 atoms): 395 s on 16 vCPUs (AMD EPYC).", "ωB97X-D3(BJ) single points along a path, in PySCF (15 atoms): 330 s on 8 vCPUs (AMD EPYC).", "ωB97X-D3(BJ) single points along a path, and a saddle search from its top, in PySCF (15 atoms): 2,393 s on 8 vCPUs (AMD EPYC).", "ωB97X-D3(BJ) relaxation of a complex, its vibrations, and single points in four functionals, in PySCF, 3 runs (15 atoms): 920 to 1,333 s each on 8 vCPUs (AMD EPYC, Intel Xeon).", "CCSD(T) in a triple-zeta basis, and MP2 in that and a quadruple-zeta one, in PySCF, 3 runs (5 to 10 atoms): 102 to 209 s each on 8 vCPUs (AMD EPYC).", "CCSD(T) in a triple-zeta basis, and MP2 in that and a quadruple-zeta one, in PySCF (10 atoms): 158 s on 4 vCPUs (AMD EPYC)."]}